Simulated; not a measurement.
{"formula": "Ga6GeTe10", "space_group": "C2", "property": "orbital make-up of the electronic states", "method": {"name": "r²SCAN+rVV10, with Löwdin's projections of the states", "program": "our DFT code", "known_error": "In our tests on 61 crystals, our DFT code and VASP agreed within 0.05 eV on a centre and 1 point on a share nine times in ten, but another choice of orbitals often changes a share by 10 to 60% of itself, and typically moves a centre by 0.1 eV, or by 0.3 for an early metal's d and 0.7 for a metal's p."}, "notes": ["Our DFT code projects the states on free atoms' orbitals, made orthogonal by Löwdin's method, and our own script averages over energy, so counts and shares are approximate.", "A shell's centre is the mean energy of the middle 80% of its filled states, over all its element's atoms, and its marks are the means around their 10% and 90% points. Its count includes its share of the bonds, so a formally empty shell has one too.", "Energies are from the valence-band top, and states are counted down to −17 eV. A shell may have gaps between its marks, so its centre is a mean and needn't be a level. Weight in a distant band can pull a mark far out, and the centre too.", "The shares of the highest filled and the lowest empty state are means over any states that are degenerate with them. Those within 0.3 eV can differ, since a flatter band nearby can outweigh that state.", "The rest of the states lies in shells that aren't named, such as most elements' outer s, or in no orbital, as between the atoms.", "These states are calculated without spin–orbit coupling, which would split Te 5p.", "The remaining notes are on the crystal's structure and ground state.", "Without spin–orbit coupling, a narrow gap in r²SCAN+rVV10 of a compound of Sb, Te, Hg or Tl can be too wide as well as too narrow.", "With spin–orbit coupling a gap in r²SCAN+rVV10 is usually too narrow, so it needn't be nearer the real one than the gap without."], "caution": "The crystal's structure or ground state is in some doubt; see the notes after the results.", "values": {"filled_shells": {"Ga 4s": {"electrons_per_atom": 1.2, "centre_eV": -6.97, "lower_mark_eV": -12.0, "upper_mark_eV": -4.0}, "Ga 4p": {"electrons_per_atom": 1.9, "centre_eV": null, "lower_mark_eV": null, "upper_mark_eV": -1.6}, "Ge 4s": {"electrons_per_atom": 1.9, "centre_eV": -6.82, "lower_mark_eV": -9.5, "upper_mark_eV": -0.9}, "Ge 4p": {"electrons_per_atom": 2.0, "centre_eV": null, "lower_mark_eV": null, "upper_mark_eV": -1.1}, "Te 5s": {"electrons_per_atom": 1.7, "centre_eV": -10.88, "lower_mark_eV": -12.3, "upper_mark_eV": -5.8}, "Te 5p": {"electrons_per_atom": 4.2, "centre_eV": -2.51, "lower_mark_eV": -5.7, "upper_mark_eV": -0.7}}, "shares_within_0.3_eV_of_the_valence_band_top_percent": {"Te 5p": 86, "Ge 4s": 6, "Ga 4p": 3, "Ge 4p": 2, "Te 5s": 1, "Ga 4s": 1, "the rest": 2}, "shares_within_0.3_eV_of_the_conduction_band_bottom_percent": {"Te 5p": 40, "Ga 4s": 31, "Ga 4p": 13, "Ge 4p": 6, "Te 5s": 5, "the rest": 6}, "shares_of_the_highest_filled_state_percent": {"Te 5p": 87, "Ge 4s": 7, "Ga 4p": 2, "Ge 4p": 1, "Te 5s": 1, "the rest": 2}, "shares_of_the_lowest_empty_state_percent": {"Te 5p": 37, "Ga 4s": 31, "Ga 4p": 13, "Ge 4p": 8, "Te 5s": 6, "the rest": 5}}, "structure": {"cell": {"a": 14.558, "b": 14.305, "c": 10.176, "beta": 90.04}, "sites": [["Ga", "4c", 0.0408, 0, 0.1661], ["Ga", "4c", 0.0448, 0.4883, 0.6701], ["Ga", "4c", 0.1394, 0.7993, 0.9295], ["Ga", "4c", 0.2078, 0.4187, 0.3779], ["Ga", "4c", 0.2192, 0.1357, 0.3379], ["Ga", "4c", 0.2481, 0.369, 0.7487], ["Ge", "4c", 0.1373, 0.6525, 0.2547], ["Te", "2a", 0, 0.6949, 0], ["Te", "2b", 0, 0.6164, 0.5], ["Te", "4c", 0.059, 0.1705, 0.242], ["Te", "4c", 0.0864, 0.8756, 0.3406], ["Te", "4c", 0.0992, 0.4583, 0.1786], ["Te", "4c", 0.1184, 0.3335, 0.5691], ["Te", "4c", 0.1281, 0.9817, 0.9336], ["Te", "4c", 0.1704, 0.7841, 0.6714], ["Te", "4c", 0.1822, 0.5331, 0.8286], ["Te", "4c", 0.2085, 0.0791, 0.5864], ["Te", "4c", 0.2252, 0.2359, 0.923]], "relaxed_in": "r²SCAN+rVV10", "starting_structure": "a guess, made by putting other elements into another crystal's structure, and relaxing or resizing it with learned potentials"}, "ground_state": {"method": "r²SCAN+rVV10", "program": "our DFT code", "energy_above_hull_meV_per_atom": 6, "magnetic_order": "none"}, "notes_on_the_results": {"notes": ["Part of Ga 4p lies far down, among the s bands, which pull its lower mark down to −11.5 eV, and can pull its centre too, which comes out at −4.90 eV, so neither is given as a value.", "Part of Ge 4p lies far down, among the s bands, which pull its lower mark down to −8.7 eV, and can pull its centre too, which comes out at −2.93 eV, so neither is given as a value.", "The remaining notes are on the crystal's structure and ground state.", "The ground state's band edges weren't searched for again with spin–orbit coupling, so its gap with that may be too wide."]}, "run_times": {"this_property": ["Our DFT code, r²SCAN+rVV10 single point with density of states (34 atoms, 3×3×3 k-mesh, 6×6×6 k-mesh for the density of states): 6.5 min on 16 vCPUs (AMD EPYC)."]}}